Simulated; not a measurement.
{"property": "how strain changes a point defect's energies", "host": "zinc-blende CdTe", "formula": "CdTe", "defect": "Cl on a site of Te", "symbol": "Cl_Te", "method": "Plane-wave PAW DFT, in a supercell of 256 sites with one k-point away from Γ, Gaussian smearing of 0.01 eV and no symmetry, at 0 K and without vibrations, dispersion or spin–orbit coupling. Each charge starts from its own lowest site, structure and spin, which a search of many sites, rebonded shapes and random moves had found in r²SCAN and HSE06, without strain and with an older build. HSE06 relaxed the atoms to 0.005 eV/Å without strain, and to 0.01 at each strain of the series. DD-r²SCAN and r²SCAN each moved the atoms again, without strain. Each method has its own lattice and elastic constants, and its cutoff's middle is 390 eV in HSE06, 450 eV in DD-r²SCAN and 450 eV in r²SCAN. DD-r²SCAN is a dielectric-dependent global hybrid on r²SCAN, whose 13.3% of exact exchange is the inverse of r²SCAN's optical permittivity. Each relaxed cell was searched for lower electronic states. A strained one starts from the unstrained structure and magnetic order, so another form may come lower under strain. Dipoles come from the stress less the perfect supercell's, averaged over the defect's own symmetry. Charged formation energies have Kumagai and Oba's correction, with r²SCAN's static permittivity and its slope in the strain. Their dipoles take the band edge's own slope, in place of the program's estimated offset.", "known_error": "Against measurements, and as a share of their mean size, HSE06 missed the volumes of 12 dopants in Si, Ge, GaAs and diamond by 20% on average, the pressure shifts of 16 levels in Si, Ge, GaAs and InP by 19%, and the traceless dipoles of 6 defects in Si and diamond by 26%, with every clear sign right. Most of those levels' shifts are largely the band's own. No other host was checked, and so no oxide or nitride.", "definitions": "Strain and stress are positive in tension. The conventional cell's a lies along x and its b in the plane of x and y, and tensors are listed as xx, yy, zz, yz, xz and xy. The elastic dipole is minus the formation energy's slope in the strain, with the atoms' chemical potentials fixed. The relaxation volume is that energy's slope in the pressure, where 1 Å³ is 6.24 meV/GPa. It's the crystal's change of volume at a fixed number of sites. An atom's listed neighbours are only its nearest, and may leave out bonds that are over about a tenth longer. A charged defect's values depend on where its electrons go, and have the Fermi level tied to the valence band's top unless they name the conduction band. Where a strain splits either edge, dipoles and slopes take its mean, while the series takes the highest valence state and the lowest conduction one. Under biaxial strain the crystal is a film on the named plane with a free face, and under uniaxial stress a bar along the named direction with free sides, both by linear elasticity. Slopes are for the printed orientation under each equivalent plane or direction. The series takes at each sign the one that lowers the energy most, as if the defect could turn.", "notes": ["At a volume change of +1.5% in HSE06, the charge +1 may have changed its form, as an atom moved 0.44 Å and its energy is 16 meV lower than the stresses account for.", "At a uniaxial strain of -1% in HSE06, the charge +1 may have changed its form, as an atom moved 0.38 Å.", "At a uniaxial strain of +1% in HSE06, the charge +1 may have changed its form, as an atom moved 0.42 Å.", "In HSE06 the relaxation volume of the charge +1 is 3.7 Å³ by the energies at the two pressures, against 0.3 by the stress, so it's unsure or changes quickly with the volume."], "host_crystal": {"space_group": "F-43m", "a_b_c_Å": {"HSE06": [6.564, 6.564, 6.564], "DD-r²SCAN": [6.542, 6.542, 6.542], "r²SCAN": [6.557, 6.557, 6.557]}, "volume_per_atom_Å3": {"HSE06": 35.35, "DD-r²SCAN": 34.99, "r²SCAN": 35.25}, "bulk_modulus_GPa": {"HSE06": 40, "DD-r²SCAN": 42, "r²SCAN": 40}, "elastic_constants_in_HSE06_GPa": {"C11": 52, "C12": 33, "C44": 20}, "band_gap_eV": {"HSE06": 1.5, "DD-r²SCAN": 1.83, "r²SCAN": 1.17}, "gap_under_pressure_meV_per_GPa": {"HSE06": 86.0, "DD-r²SCAN": 83.7, "r²SCAN": 79.7}, "dipole_to_add_per_unit_charge_for_the_conduction_band_in_HSE06_eV": [3.4, 3.4, 3.4, 0.0, 0.0, 0.0]}, "states": [{"charge": 1, "net_spin_μB": 0, "structure_in_HSE06": {"point_group_within_0.04_Å": "m", "in_words": "One Cl has 4 Cd at 2.91 to 2.99 Å, and lies on a site of Te, which in the perfect crystal has 4 neighbours at a mean 2.84 Å.", "nearest_atoms_Å": ["Cl 0.00 0.00 0.00", "Cd 1.68 1.69 1.68", "Cd 1.69 -1.70 -1.71", "Cd -1.71 -1.70 1.69", "Cd -1.73 1.72 -1.73"]}, "Bader_charges_and_volumes_in_HSE06": "Cl -0.71 e and 36.9 Å³; the perfect host's Cd +0.63 e and 24.9 Å³; the perfect host's Te -0.63 e and 45.7 Å³", "elastic_dipole_eV": {"HSE06": [0.1, 0.1, 0.1, 0.0, 0.0, 0.0], "DD-r²SCAN": [-0.4, -0.4, -0.4, 0.0, 0.0, 0.0], "r²SCAN": [-0.5, -0.5, -0.5, 0.0, 0.0, 0.0]}, "relaxation_volume_Å3": {"HSE06": 0.3, "DD-r²SCAN": -1.6, "r²SCAN": -1.9}, "relaxation_volume_with_the_Fermi_level_at_the_conduction_band_Å3": {"HSE06": 14.1, "DD-r²SCAN": 11.8, "r²SCAN": 10.9}, "slopes_of_the_formation_energy": {"meV_per_%_of_biaxial_strain": {"(0 0 1), (0 1 0), (1 0 0)": {"HSE06": -1, "DD-r²SCAN": 3, "r²SCAN": 3}}, "meV_per_%_of_strain_under_uniaxial_stress": {"[1 1 0], [1 -1 0], [1 0 -1], [0 1 1], [0 1 -1], [1 0 1]": {"HSE06": 0, "DD-r²SCAN": 1, "r²SCAN": 2}}}}], "agreement_of_the_methods": "Each of the defect's volumes and slopes has 3 methods. Of the 2 that aren't close to zero, they differ on the sign of 1 (the volume of the charge +1), and their range is a median 69% of the largest size.", "series_in_HSE06": {"hydrostatic_pressure": {"volume_change_%": [-1.5, 0.0, 1.5], "pressure_GPa": [0.61, 0.0, -0.57], "band_gap_eV": [1.552, 1.501, 1.45], "charge_+1": {"change_in_formation_energy_meV": [-1, 0, -28], "the_same_at_the_conduction_band_meV": [51, 0, -79], "mean_distance_from_Cl_to_its_4_nearest_Cd_Å": [2.914, 2.946, 3.062]}}, "biaxial_strain_on_(0 0 1)_unless_another_is_named": {"strain_%": [-2.0, -1.0, 0.0, 1.0, 2.0], "stress_GPa": [-0.88, -0.43, 0.0, 0.41, 0.79], "volume_change_per_unit_strain": 0.7, "band_gap_eV": [1.487, 1.497, 1.501, 1.427, 1.356], "rise_of_the_valence_top_beyond_its_mean_slope_meV": [56, 27, 0, 48, 92], "what_spin–orbit_coupling_would_add_to_that_rise_meV": [2, 1, 0, -23, -43], "charge_+1": {"change_in_formation_energy_meV": [48, 25, 0, 45, 82], "the_same_at_the_conduction_band_meV": [34, 21, 0, -28, -63], "mean_distance_from_Cl_to_its_4_nearest_Cd_Å": [2.916, 2.931, 2.946, 2.961, 2.978]}}, "uniaxial_stress_along_[1 1 0]_unless_another_is_named": {"strain_%": [-1.0, 0.0, 1.0], "stress_GPa": [-0.42, 0.0, 0.41], "volume_change_per_unit_strain": 0.35, "band_gap_eV": [1.472, 1.501, 1.464], "rise_of_the_valence_top_beyond_its_mean_slope_meV": [40, 0, 24], "what_spin–orbit_coupling_would_add_to_that_rise_meV": [-18, 0, -5], "charge_+1": {"direction": ["[1 1 0]", null, "[1 -1 0]"], "change_in_formation_energy_meV": [26, 0, 2], "the_same_at_the_conduction_band_meV": [-2, 0, -35], "mean_distance_from_Cl_to_its_4_nearest_Cd_Å": [3.009, 2.946, 3.035]}}}, "run_times": ["HSE06 relaxation and search for lower states of the perfect supercell, in the DFT code (256 atoms): 171 s on one H100.", "HSE06 relaxation and search for lower states, in the DFT code, 2 runs (256 atoms): 177 to 199 s each on one H100.", "HSE06 relaxations and searches for lower states under strain of the perfect supercell, in the DFT code, 4 runs (256 atoms): 313 to 651 s each on one H100.", "HSE06 relaxations and searches for lower states under strain, in the DFT code (256 atoms): 1,347 s on one H100.", "DD-r²SCAN relaxation and search for lower states of the perfect supercell, in the DFT code (256 atoms): 246 s on one H100.", "DD-r²SCAN relaxation and search for lower states, in the DFT code (256 atoms): 266 s on one H100.", "r²SCAN relaxation and search for lower states of the perfect supercell, in the DFT code (256 atoms): 874 s on 32 vCPUs (Intel Xeon).", "r²SCAN relaxation and search for lower states, in the DFT code (256 atoms): 1,015 s on 32 vCPUs (Intel Xeon 6975P-C)."]}